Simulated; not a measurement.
{"material": "P4/nmm Bi₂OS₂(001) on P2₁/m HfSe₃(001)", "family": "junctions of semiconductors and insulators", "design": {"substrate": "HfSe3", "film": "Bi2OS2", "fit": 1}, "method": "One abrupt interface between two stoichiometric slabs in vacuum, at 0 K, with the film strained to the substrate. Indices are on the axes of each space group's standard setting. Each crystal was relaxed beforehand in r²SCAN+rVV10 in VASP. The learned potential PET-MAD ranked its faces and endings, and with D3 chose the arrangement, and but for magnetic metals and some other magnets set the film's thinning and inner displacements and each slab's far face, which DFT holds as they are. r²SCAN+rVV10 in our DFT code (PAW, 480 eV, dipole correction) relaxed up to 6 Å on each side of the interface, and the same atoms of each slab alone, for up to three pairs of endings. The values are those of the pair with the highest work of separation less the cost of its two cuts, which is the potential's less what the bare slabs gain in DFT. Band edges are those of the unstrained bulk crystals in HSE06, plus any spin–orbit shift, lined up by the atoms' potentials in each slab's middle, and followed to the interface along any field there. The spin–orbit shifts of Bi₂OS₂ are HSE06's own, on that build. They're how far the whole zone's edges move, against the mean potential, when the coupling is turned on. The spin–orbit shifts of HfSe₃ are from r²SCAN in VASP.", "check_against_measurements": {"summary": "The valence offsets were compared with published measurements on 103 pairs, whatever face was measured, and the conduction offsets on 40, many of them derived from measured gaps. They were 0.91 and 0.93 eV off (root mean square). Half of the valence offsets were within 0.38 eV, but 19 missed by over 1 eV, and the worst by 3.9 eV. Sorted afterwards, those with a face that is said to be made neutral by a partly filled plane, or with a warning of a field, did no better than predicting no change, and those with a gap of over 6 eV were about 1.2 eV off. The work and the dipole are unchecked. About a fifth of the library was added after this comparison: most of its magnets, ordered alloys and semimetals, every crystal of over 24 atoms, and those with Pr, Nd or a noble gas.", "properties": {"valence offset": {"bar": "missed, with a mean error in a change of 0.92 eV, against a bar of 0.35 and 1.76 for predicting no change", "least_change_taken_as_resolved": "0.95 eV"}, "conduction offset": {"bar": "missed, with a mean error in a change of 0.70 eV, against a bar of 0.35 and 1.42 for predicting no change", "least_change_taken_as_resolved": "0.95 eV"}}}, "warnings": ["Nothing tests how far the two crystals would react in time, or whether this interface could be grown. Other faces, endings or oxygen contents can give very different values."], "caution": "Some of these results are doubtful; see the notes after them.", "substrate": {"formula": "HfSe3", "space_group": "P2_1/m", "lattice_lengths_A": [5.377, 3.723, 9.495], "face": "(001)", "cells_in_the_ending": 1, "outer_planes_before_relaxing": "Se₂, Hf at 1.6 Å, Se at 2.6 Å", "on_the_relaxed_bare_face": "each element's outermost atom lies at a depth of 0.0 Å for Se and 1.6 Å for Hf", "hse06_gap_eV": 0.81, "r2scan_rvv10_gap_without_spin_orbit_coupling_eV": 0.45, "spin_orbit_coupling_included": true, "bare_ionisation_energy_eV": 5.64, "bare_electron_affinity_eV": 4.84}, "film": {"formula": "Bi2OS2", "space_group": "P4/nmm", "lattice_lengths_A": [3.951, 3.951, 13.92], "face": "(001)", "cells_in_the_ending": 1, "outer_planes_before_relaxing": "S, Bi at 0.4 Å, S at 2.9 Å", "on_the_relaxed_bare_face": "each element's outermost atom lies at a depth of 0.0 Å for S, 0.4 Å for Bi and 5.6 Å for O", "note": "The lattice lengths are the unstrained crystal's, and the bare levels the strained film's.", "hse06_gap_eV": 0.66, "r2scan_rvv10_gap_without_spin_orbit_coupling_eV": 1.16, "spin_orbit_coupling_included": true, "bare_ionisation_energy_eV": 5.4, "bare_electron_affinity_eV": 4.73}, "fit": "4 cells of Bi₂OS₂(001) on 3 of HfSe₃(001), with [110] along [100], in 60.1 Å² and 152 atoms; the film is strained by −0.1% and −3.8% in the plane and +2.0% along its normal", "values": {"valence_offset_eV": 0.35, "conduction_offset_eV": 0.21, "work_of_separation_J_per_m2": 0.32, "shortest_distance_across_A": 3.64, "interface_dipole_eV": 0.1, "alignment": "staggered (type II), with the lower conduction edge in HfSe₃ and the higher valence edge in Bi₂OS₂"}, "standard_errors": {}, "definitions": {"valence_offset_eV": "The film's valence edge less the substrate's.", "conduction_offset_eV": "The film's conduction edge less the substrate's.", "work_of_separation_J_per_m2": "The energy to part the interface into two relaxed slabs, with the film still strained.", "shortest_distance_across_A": "The shortest distance between an atom of the substrate and one of the film.", "interface_dipole_eV": "How far joining raises the film's levels against the substrate's, from where a common vacuum level puts them."}, "search": ["the learned potential PET-MAD, with D3's dispersion, relaxed 32 placings, and has a work of separation of 0.31 J/m² for this one", "HfSe₃ ends, before relaxing and in one cell of its face, in Se₂, Hf at 1.6 Å, Se at 2.6 Å", "Bi₂OS₂ ends, before relaxing and in one cell of its face, in S, Bi at 0.4 Å, S at 2.9 Å"], "other_endings": [], "bonding": "shortest distance across 3.64 Å (S–Se, the film's atom first); contacts within 1.17 times their covalent radii and 0.7 Å of both atoms' shortest: none", "structure": {"cell_A": [[0.0, 5.377, 0.0], [-11.169, 0.0, 0.0], [0.0, 0.0, 67.2]], "symbols": "Se Se Hf Se Se Hf Se Se Se Se Hf Se Se Hf Se Se Se Se Hf Se Se Hf Se Se Se Se Hf Se Se Hf Se Se Se Se Hf Se Se Hf Se Se Se Se Hf Se Se Hf Se Se Se Se Hf Se Se Hf Se Se Se Se Hf Se Se Hf Se Se Se Se Hf Se Se Hf Se Se S Bi S Bi O O Bi S Bi S S Bi S Bi O O Bi S Bi S S Bi S Bi O O Bi S Bi S S Bi S Bi O O Bi S Bi S S Bi S Bi O O Bi S Bi S S Bi S Bi O O Bi S Bi S S Bi S Bi O O Bi S Bi S S Bi S Bi O O Bi S Bi S", "substrate_atoms": 72, "positions_from_the_learned_potential_A": [[-6.51, 5.16, 6.72], [-6.52, 2.14, 6.74], [-4.66, 0.96, 8.34], [-4.65, 3.65, 9.33], [-6.52, 0.96, 10.31], [-6.52, 3.65, 11.3], [-4.65, 2.45, 12.9], [-4.65, 4.82, 12.93], [-6.52, 1.01, 16.14], [-6.52, 3.38, 16.17], [-4.65, 2.18, 17.77], [-4.65, 4.88, 18.75], [-6.52, 2.18, 19.74], [-6.52, 4.88, 20.72], [-4.65, 3.68, 22.31], [-4.65, 0.67, 22.35], [-6.52, 2.24, 25.56], [-6.52, 4.61, 25.59], [-4.65, 3.42, 27.19], [-4.65, 0.72, 28.17], [-6.51, 3.41, 29.16], [-6.51, 0.72, 30.13], [-4.65, 4.97, 31.82], [-4.65, 1.95, 31.67], [-2.79, 5.16, 6.72], [-2.8, 2.14, 6.74], [-0.93, 0.96, 8.34], [-0.93, 3.65, 9.33], [-2.79, 0.96, 10.31], [-2.79, 3.65, 11.3], [-0.93, 2.45, 12.9], [-0.93, 4.82, 12.93], [-2.79, 1.01, 16.14], [-2.79, 3.38, 16.17], [-0.93, 2.18, 17.77], [-0.93, 4.88, 18.75], [-2.79, 2.18, 19.74], [-2.79, 4.88, 20.72], [-0.93, 3.68, 22.31], [-0.93, 0.67, 22.35], [-2.79, 2.24, 25.56], [-2.79, 4.61, 25.59], [-0.93, 3.42, 27.19], [-0.93, 0.73, 28.17], [-2.79, 3.41, 29.16], [-2.79, 0.72, 30.13], [-0.88, 4.92, 31.74], [-0.97, 1.9, 31.76], [-10.24, 5.16, 6.72], [-10.24, 2.14, 6.74], [-8.38, 0.96, 8.34], [-8.38, 3.65, 9.33], [-10.24, 0.96, 10.31], [-10.24, 3.65, 11.3], [-8.38, 2.45, 12.9], [-8.38, 4.82, 12.93], [-10.24, 1.01, 16.14], [-10.24, 3.38, 16.17], [-8.38, 2.18, 17.77], [-8.38, 4.88, 18.75], [-10.24, 2.18, 19.74], [-10.24, 4.88, 20.72], [-8.38, 3.68, 22.31], [-8.38, 0.67, 22.35], [-10.24, 2.24, 25.56], [-10.24, 4.61, 25.59], [-8.38, 3.42, 27.19], [-8.37, 0.74, 28.17], [-10.24, 3.42, 29.16], [-10.24, 0.74, 30.14], [-8.39, 4.86, 31.64], [-8.36, 1.84, 31.86], [-2.3, 1.18, 60.48], [-5.1, 1.18, 60.02], [-5.09, 1.18, 57.52], [-2.29, 1.18, 56.14], [-3.69, 5.21, 54.86], [-3.69, 2.52, 54.86], [-5.09, 1.18, 53.58], [-2.3, 1.18, 52.18], [-2.3, 1.18, 49.67], [-5.09, 1.18, 49.22], [-2.3, 1.18, 46.31], [-5.09, 1.18, 45.86], [-5.09, 1.18, 43.34], [-2.29, 1.18, 41.95], [-3.69, 5.21, 40.67], [-3.69, 2.52, 40.67], [-5.09, 1.18, 39.39], [-2.29, 1.18, 38.03], [-2.31, 1.18, 35.53], [-5.08, 1.19, 35.29], [-7.88, 1.18, 60.48], [-10.68, 1.18, 60.02], [-10.67, 1.18, 57.52], [-7.88, 1.18, 56.14], [-9.28, 5.21, 54.86], [-9.28, 2.52, 54.86], [-10.67, 1.18, 53.58], [-7.88, 1.18, 52.18], [-7.88, 1.18, 49.67], [-10.68, 1.18, 49.22], [-7.88, 1.18, 46.31], [-10.67, 1.18, 45.86], [-10.67, 1.18, 43.34], [-7.88, 1.18, 41.95], [-9.28, 5.21, 40.67], [-9.28, 2.52, 40.67], [-10.67, 1.18, 39.39], [-7.89, 1.18, 38.05], [-7.9, 1.19, 35.55], [-10.64, 1.17, 35.16], [-5.09, 3.87, 60.48], [-7.89, 3.87, 60.02], [-7.88, 3.87, 57.52], [-5.08, 3.87, 56.14], [-6.49, 2.52, 54.86], [-6.48, 5.21, 54.86], [-7.88, 3.87, 53.58], [-5.09, 3.87, 52.18], [-5.09, 3.87, 49.67], [-7.88, 3.87, 49.22], [-5.09, 3.87, 46.31], [-7.88, 3.87, 45.86], [-7.88, 3.87, 43.34], [-5.08, 3.87, 41.95], [-6.49, 2.52, 40.67], [-6.48, 5.21, 40.67], [-7.88, 3.87, 39.39], [-5.08, 3.87, 38.05], [-5.1, 3.88, 35.54], [-7.85, 3.87, 35.17], [-10.67, 3.87, 60.48], [-2.3, 3.87, 60.02], [-2.29, 3.87, 57.52], [-10.67, 3.87, 56.14], [-0.9, 2.52, 54.86], [-0.9, 5.21, 54.86], [-2.3, 3.87, 53.58], [-10.67, 3.87, 52.18], [-10.68, 3.87, 49.67], [-2.3, 3.87, 49.22], [-10.68, 3.87, 46.31], [-2.3, 3.87, 45.86], [-2.3, 3.87, 43.34], [-10.67, 3.87, 41.95], [-0.9, 2.52, 40.67], [-0.9, 5.21, 40.67], [-2.3, 3.87, 39.39], [-10.68, 3.87, 38.01], [-10.69, 3.87, 35.51], [-2.29, 3.86, 35.11]], "relaxed_positions_A": [[-6.51, 5.16, 6.72], [-6.52, 2.14, 6.74], [-4.66, 0.96, 8.34], [-4.65, 3.65, 9.33], [-6.52, 0.96, 10.31], [-6.52, 3.65, 11.3], [-4.65, 2.45, 12.9], [-4.65, 4.82, 12.93], [-6.52, 1.01, 16.14], [-6.52, 3.38, 16.17], [-4.65, 2.18, 17.77], [-4.65, 4.88, 18.75], [-6.52, 2.18, 19.74], [-6.52, 4.88, 20.72], [-4.65, 3.68, 22.31], [-4.65, 0.67, 22.35], [-6.52, 2.24, 25.56], [-6.52, 4.61, 25.59], [-4.65, 3.42, 27.19], [-4.65, 0.72, 28.17], [-6.51, 3.42, 29.16], [-6.51, 0.73, 30.14], [-4.65, 4.97, 31.82], [-4.65, 1.95, 31.68], [-2.79, 5.16, 6.72], [-2.8, 2.14, 6.74], [-0.93, 0.96, 8.34], [-0.93, 3.65, 9.33], [-2.79, 0.96, 10.31], [-2.79, 3.65, 11.3], [-0.93, 2.45, 12.9], [-0.93, 4.82, 12.93], [-2.79, 1.01, 16.14], [-2.79, 3.38, 16.17], [-0.93, 2.18, 17.77], [-0.93, 4.88, 18.75], [-2.79, 2.18, 19.74], [-2.79, 4.88, 20.72], [-0.93, 3.68, 22.31], [-0.93, 0.67, 22.35], [-2.79, 2.24, 25.56], [-2.79, 4.61, 25.59], [-0.93, 3.42, 27.19], [-0.93, 0.73, 28.17], [-2.79, 3.42, 29.15], [-2.79, 0.73, 30.14], [-0.9, 4.93, 31.75], [-0.95, 1.92, 31.76], [-10.24, 5.16, 6.72], [-10.24, 2.14, 6.74], [-8.38, 0.96, 8.34], [-8.38, 3.65, 9.33], [-10.24, 0.96, 10.31], [-10.24, 3.65, 11.3], [-8.38, 2.45, 12.9], [-8.38, 4.82, 12.93], [-10.24, 1.01, 16.14], [-10.24, 3.38, 16.17], [-8.38, 2.18, 17.77], [-8.38, 4.88, 18.75], [-10.24, 2.18, 19.74], [-10.24, 4.88, 20.72], [-8.38, 3.68, 22.31], [-8.38, 0.67, 22.35], [-10.24, 2.24, 25.56], [-10.24, 4.61, 25.59], [-8.38, 3.42, 27.19], [-8.38, 0.74, 28.17], [-10.24, 3.42, 29.15], [-10.24, 0.74, 30.14], [-8.38, 4.88, 31.67], [-8.37, 1.86, 31.84], [-2.3, 1.17, 60.51], [-5.1, 1.18, 60.05], [-5.09, 1.18, 57.55], [-2.3, 1.17, 56.17], [-3.7, 5.21, 54.89], [-3.7, 2.52, 54.89], [-5.09, 1.17, 53.61], [-2.3, 1.18, 52.21], [-2.3, 1.18, 49.7], [-5.1, 1.18, 49.25], [-2.3, 1.17, 46.34], [-5.09, 1.17, 45.89], [-5.09, 1.17, 43.37], [-2.3, 1.17, 41.98], [-3.7, 5.21, 40.7], [-3.7, 2.52, 40.7], [-5.09, 1.17, 39.42], [-2.29, 1.17, 38.02], [-2.3, 1.17, 35.53], [-5.08, 1.17, 35.22], [-7.89, 1.17, 60.51], [-10.68, 1.18, 60.05], [-10.68, 1.18, 57.55], [-7.88, 1.17, 56.17], [-9.28, 5.21, 54.89], [-9.28, 2.52, 54.89], [-10.68, 1.17, 53.61], [-7.89, 1.18, 52.21], [-7.89, 1.18, 49.7], [-10.68, 1.18, 49.25], [-7.89, 1.17, 46.34], [-10.68, 1.17, 45.89], [-10.68, 1.17, 43.37], [-7.88, 1.17, 41.98], [-9.28, 5.21, 40.7], [-9.28, 2.52, 40.7], [-10.68, 1.17, 39.42], [-7.89, 1.18, 38.05], [-7.89, 1.18, 35.56], [-10.65, 1.16, 35.12], [-5.09, 3.86, 60.51], [-7.89, 3.86, 60.05], [-7.88, 3.86, 57.55], [-5.09, 3.86, 56.17], [-6.49, 2.52, 54.89], [-6.49, 5.21, 54.89], [-7.89, 3.86, 53.61], [-5.09, 3.86, 52.21], [-5.1, 3.86, 49.7], [-7.89, 3.87, 49.25], [-5.1, 3.86, 46.34], [-7.89, 3.86, 45.89], [-7.89, 3.86, 43.37], [-5.09, 3.86, 41.98], [-6.49, 2.52, 40.7], [-6.49, 5.21, 40.7], [-7.89, 3.86, 39.42], [-5.09, 3.86, 38.05], [-5.1, 3.86, 35.56], [-7.86, 3.86, 35.18], [-10.68, 3.86, 60.51], [-2.31, 3.86, 60.05], [-2.3, 3.86, 57.55], [-10.67, 3.86, 56.17], [-0.91, 2.52, 54.89], [-0.9, 5.21, 54.89], [-2.3, 3.86, 53.61], [-10.68, 3.86, 52.21], [-10.68, 3.86, 49.7], [-2.3, 3.87, 49.25], [-10.68, 3.86, 46.34], [-2.3, 3.86, 45.89], [-2.3, 3.86, 43.37], [-10.67, 3.86, 41.98], [-0.91, 2.52, 40.7], [-0.9, 5.21, 40.7], [-2.3, 3.86, 39.42], [-10.69, 3.86, 38.01], [-10.69, 3.86, 35.52], [-2.29, 3.85, 35.11]], "largest_force_eV_per_A": 0.053}, "notes_on_the_results": {"warnings": ["The comparison with measurements had no search of the whole zone, and took every spin–orbit shift from r²SCAN, so it doesn't test how the edges of Bi₂OS₂ are found here."]}, "run_times": ["structure search with the learned potential PET-MAD and D3 (152 atoms): 288 s on 16 vCPUs (AMD EPYC).", "r²SCAN+rVV10 potentials and edges of a bulk crystal in our DFT code, 2 runs (8 to 10 atoms): 5 to 6 s each on 16 vCPUs (AMD EPYC).", "HSE06 band edges of a bulk crystal in our DFT code, 2 runs (8 to 10 atoms): 9 to 15 s each on 16 vCPUs (AMD EPYC).", "r²SCAN+rVV10 relaxation of a slab in our DFT code, 3 runs (72 to 152 atoms): 136 to 670 s each on 16 vCPUs (AMD EPYC, Intel Xeon).", "r²SCAN+rVV10 single point of a slab in our DFT code, 3 runs (72 to 152 atoms): 38 to 298 s each on 16 vCPUs (AMD EPYC, Intel Xeon).", "HSE06 band edges of HfSe₃, at listed points and over the zone, in our DFT code (8 atoms): 24 s on 16 vCPUs (AMD EPYC).", "HSE06 band edges of Bi₂OS₂, at listed points and over the zone, in our DFT code (10 atoms): 23 s on 16 vCPUs (Intel Xeon).", "HSE06 band edges of Bi₂OS₂ over the zone, without and with spin–orbit coupling, each started from r²SCAN, in our DFT code (10 atoms): 63 s on 16 vCPUs (Intel Xeon)."]}